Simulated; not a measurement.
{"material": "amorphous Si₆₅Y₂₂La₁₃ oxide", "family": "silicate, aluminate and oxynitride glasses", "design": {"Al": 0, "Mg": 0, "Sr": 0, "La": 13, "Y": 22, "Sc": 0, "Ta": 0, "Ti": 0, "nitrogen": 0}, "nominal_atomic_percent": {"Si": 23.01, "Y": 7.79, "La": 4.6, "O": 64.6}, "method": "One small cell of this glass, which a learned potential quenched from the melt. r²SCAN in the DFT code relaxed the atoms without spin, in a cell whose volume the potential had set, and HSE06 was run on the result. A gap lies between a cell's highest filled and lowest empty levels at Γ, so tail and defect states count. The formation energy is from the elements' crystals and O₂ and N₂ molecules, with no correction. The quench is many orders of magnitude faster than any real melt's, and the glass has no hydrogen or pores, so a deposited film may be denser or lighter. This composition may crystallise or unmix when it is really melted.", "check_against_measurements": "None of these values has been checked against measurements.", "atoms_in_the_cell": {"La": 4, "O": 53, "Si": 19, "Y": 6}, "shows_crystalline_order": false, "formation_energy_ev_per_atom": -3.219, "r2scan_gap_ev": 4.535, "hse06_gap_ev": 5.845, "relaxation": {"converged": true, "steps": 7, "energy_change_ev": -0.124, "largest_force_left_ev_per_angstrom": 0.051}, "structure_from_the_learned_potential": {"cubic_cell_side_angstrom": 10.585, "positions_angstrom": {"La": [[10.562, 7.709, 7.367], [8.507, 0.814, 7.157], [3.171, 8.503, 3.347], [7.125, 8.296, 4.742]], "O": [[0.124, 2.271, 2.213], [10.422, 1.665, 8.585], [4.602, 10.504, 6.555], [5.743, 2.091, 9.716], [9.691, 3.973, 9.596], [2.062, 0.321, 7.519], [7.268, 6.368, 5.872], [6.333, 1.819, 7.056], [1.398, 8.476, 9.377], [7.846, 8.516, 10.488], [4.672, 6.475, 4.119], [3.817, 4.103, 10.403], [4.254, 2.092, 1.595], [8.462, 5.496, 0.759], [7.017, 9.566, 6.779], [0.282, 0.232, 5.446], [2.342, 5.057, 5.788], [6.1, 4.028, 5.569], [2.457, 3.802, 2.131], [9.47, 9.5, 8.482], [9.355, 6.902, 2.841], [5.195, 6.384, 9.578], [4.934, 4.65, 2.119], [0.281, 4.787, 1.332], [2.814, 0.156, 4.838], [0.413, 8.954, 3.44], [3.22, 10.121, 1.833], [5.035, 7.936, 6.502], [3.095, 0.841, 10.151], [10.368, 5.808, 5.775], [1.069, 7.608, 1.401], [1.328, 6.587, 3.746], [8.459, 4.377, 3.222], [9.994, 10.192, 0.339], [5.515, 0.022, 0.648], [7.737, 0.399, 9.645], [1.109, 3.992, 7.938], [9.215, 3.329, 7.078], [3.454, 5.282, 8.022], [3.421, 2.892, 7.026], [9.393, 8.654, 5.55], [6.862, 6.437, 2.66], [7.413, 1.789, 1.287], [0.643, 4.108, 3.948], [5.082, 1.716, 4.678], [4.644, 7.374, 1.718], [8.767, 10.406, 3.794], [1.65, 8.686, 6.07], [2.608, 6.344, 10.308], [7.766, 2.22, 4.943], [10.556, 6.411, 9.895], [5.136, 9.677, 4.123], [5.135, 9.474, 8.78]], "Si": [[10.018, 9.732, 4.521], [3.877, 3.639, 1.392], [6.637, 1.168, 0.053], [3.846, 5.548, 9.623], [1.764, 10.3, 6.077], [1.026, 5.384, 4.854], [2.522, 4.173, 7.195], [10.278, 3.227, 8.279], [3.963, 0.625, 0.938], [8.293, 5.706, 2.353], [9.889, 5.121, 0.089], [5.491, 9.27, 7.241], [4.453, 0.271, 4.964], [0.282, 7.458, 2.801], [6.259, 2.437, 5.575], [5.225, 6.16, 2.629], [0.876, 3.655, 2.376], [8.785, 9.714, 9.997], [1.307, 7.263, 10.402]], "Y": [[8.39, 4.569, 5.47], [5.081, 5.835, 6.212], [1.073, 0.095, 9.552], [4.317, 1.394, 8.284], [8.701, 1.878, 2.894], [5.731, 8.272, 10.516]]}}, "structure_relaxed_by_dft": {"cubic_cell_side_angstrom": 10.585, "positions_angstrom": {"La": [[10.585, 7.715, 7.355], [8.487, 0.858, 7.202], [3.179, 8.524, 3.338], [7.129, 8.297, 4.721]], "O": [[0.125, 2.278, 2.166], [10.439, 1.681, 8.615], [4.592, 10.493, 6.532], [5.752, 2.092, 9.696], [9.7, 3.956, 9.652], [2.067, 0.32, 7.526], [7.243, 6.347, 5.835], [6.316, 1.795, 7.039], [1.401, 8.465, 9.39], [7.859, 8.461, 10.443], [4.672, 6.491, 4.11], [3.823, 4.107, 10.392], [4.283, 2.097, 1.587], [8.453, 5.515, 0.758], [7.023, 9.581, 6.707], [0.283, 0.2, 5.467], [2.324, 5.084, 5.799], [6.079, 4.017, 5.595], [2.459, 3.794, 2.1], [9.5, 9.502, 8.472], [9.347, 6.908, 2.846], [5.188, 6.382, 9.58], [4.93, 4.669, 2.108], [0.255, 4.811, 1.385], [2.806, 0.14, 4.828], [0.415, 8.961, 3.44], [3.218, 10.136, 1.812], [5.059, 7.931, 6.483], [3.111, 0.858, 10.146], [10.341, 5.763, 5.784], [1.066, 7.619, 1.423], [1.305, 6.58, 3.769], [8.485, 4.374, 3.223], [9.984, 10.159, 0.341], [5.518, 0.006, 0.632], [7.727, 0.362, 9.642], [1.071, 4.043, 7.937], [9.18, 3.341, 7.138], [3.411, 5.334, 8.044], [3.403, 2.945, 7.058], [9.403, 8.604, 5.52], [6.868, 6.415, 2.672], [7.406, 1.768, 1.282], [0.663, 4.075, 3.957], [5.091, 1.706, 4.657], [4.674, 7.399, 1.73], [8.782, 10.416, 3.799], [1.687, 8.669, 6.088], [2.62, 6.356, 10.37], [7.77, 2.237, 4.944], [10.571, 6.399, 9.914], [5.111, 9.668, 4.094], [5.184, 9.499, 8.746]], "Si": [[10.019, 9.724, 4.529], [3.891, 3.644, 1.375], [6.636, 1.166, 0.031], [3.836, 5.561, 9.641], [1.775, 10.289, 6.089], [1.004, 5.366, 4.86], [2.502, 4.216, 7.217], [10.274, 3.24, 8.311], [3.984, 0.634, 0.922], [8.3, 5.701, 2.354], [9.888, 5.126, 0.116], [5.507, 9.28, 7.204], [4.444, 0.267, 4.95], [0.272, 7.461, 2.823], [6.255, 2.424, 5.562], [5.23, 6.169, 2.626], [0.881, 3.646, 2.376], [8.79, 9.684, 9.98], [1.304, 7.264, 10.427]], "Y": [[8.363, 4.54, 5.479], [5.079, 5.837, 6.193], [1.062, 0.1, 9.594], [4.311, 1.38, 8.272], [8.7, 1.881, 2.872], [5.747, 8.288, 10.481]]}}, "run_times": ["a learned potential's quench at 7 K/ps in LAMMPS, 4 melts to a run, 4 runs (401 atoms): 3,015 to 4,634 s each on 4 vCPUs (AMD EPYC).", "a learned potential's quench of 6 small cells in LAMMPS (79 atoms): 247 s on 4 vCPUs (AMD EPYC).", "r²SCAN relaxation, 6 runs (79 to 82 atoms): 30 to 116 s each on 16 vCPUs (AMD EPYC, Intel Xeon).", "r²SCAN single point, 6 runs (79 to 82 atoms): 6 to 13 s each on 16 vCPUs (AMD EPYC, Intel Xeon).", "HSE06 single point, 6 runs (79 to 82 atoms): 16 to 27 s each on 16 vCPUs (AMD EPYC, Intel Xeon)."]}